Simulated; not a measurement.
{"series": "Ordered monolayers: R–COOH → RCOO* + ½ H₂; bare Ir(111); 3.14 molecules per nm²", "what_changes": "the tail", "about": "These values are gathered from the members' own records, and the series may have further members that aren't given here. A pair of members is compared in the methods that have both. The methods disagree on it if two put it in opposite orders, each by more than any stated margin, and it's otherwise too close to tell if one is within that margin. Signs are counted likewise. A percentage is null where the mean size is within the margin. Agreement between methods doesn't show that they're right.", "quantities": [{"quantity": "the energy of the equation, per molecule, in eV"}, {"quantity": "the change of work function, in eV", "methods_and_checks": ["Plane-wave PAW DFT in VASP 6.6.1, at 0 K with no vibrations. rev-vdW-DF2 relaxed the structures, and r²SCAN+rVV10, optB88-vdW and BEEF-vdW are single points on those. These calculations missed our marks against measured monolayers, as their changes of work function are off by 69 to 87%, mostly too negative, and their energies are unchecked. A second, harder search of 55 random layers found a packing over 0.1 eV lower for 3 of them, by up to 0.3 eV (16%). It moved their changes of work function, which depend strongly on the packing, by about 0.14 eV (12%) on average, and by up to 1.6 eV."], "members": [{"member": "R = 1H,1H,2H,2H-perfluorohexyl", "rev-vdW-DF2": 0.05, "r²SCAN+rVV10": 0.07, "optB88-vdW": 0.11, "BEEF-vdW": 0.21}, {"member": "R = pentafluorophenyl", "note": "This layer is overcrowded: in rev-vdW-DF2 that of 2.62 per nm², at -1.54 eV a molecule, is lower even per area. A ring has leant over, and binds the metal through its own carbons, so its values are unlike an upright layer's, which in BEEF-vdW is often the lower.", "rev-vdW-DF2": 0.66, "r²SCAN+rVV10": 0.73, "optB88-vdW": 0.74, "BEEF-vdW": 0.89}, {"member": "R = 1H,1H,2H,2H-perfluorodecyl", "note": "r²SCAN+rVV10 gave no energy, since one of its runs didn't converge or stopped.", "rev-vdW-DF2": 0.03, "optB88-vdW": 0.09, "BEEF-vdW": 0.2}, {"member": "R = 12,12,12-trifluorododecyl", "rev-vdW-DF2": -1.27, "r²SCAN+rVV10": -1.25, "optB88-vdW": -1.22, "BEEF-vdW": -1.12}], "agreement": {"margin": 0.3, "all methods": {"on_each_member's_sign": {"agree": 2, "disagree": 0, "too_close_to_tell": 2}, "on_each_pair's_order": {"agree": 5, "disagree": 0, "too_close_to_tell": 1}}, "optB88-vdW against rev-vdW-DF2": {"on_each_member's_sign": {"agree": 2, "disagree": 0, "too_close_to_tell": 2}, "on_each_pair's_order": {"agree": 5, "disagree": 0, "too_close_to_tell": 1}, "mean_difference": 0.0625, "mean_absolute_difference_as_percent_of_the_mean_size": 12.4, "mean_absolute_difference_in_changes_between_members_as_percent_of_their_mean_size": 1.5}, "BEEF-vdW against rev-vdW-DF2": {"on_each_member's_sign": {"agree": 2, "disagree": 0, "too_close_to_tell": 2}, "on_each_pair's_order": {"agree": 5, "disagree": 0, "too_close_to_tell": 1}, "mean_difference": 0.177, "mean_absolute_difference_as_percent_of_the_mean_size": 35.3, "mean_absolute_difference_in_changes_between_members_as_percent_of_their_mean_size": 4.3}, "r²SCAN+rVV10 against rev-vdW-DF2": {"on_each_member's_sign": {"agree": 2, "disagree": 0, "too_close_to_tell": 1}, "on_each_pair's_order": {"agree": 3, "disagree": 0}, "mean_difference": 0.0367, "mean_absolute_difference_as_percent_of_the_mean_size": 5.6, "mean_absolute_difference_in_changes_between_members_as_percent_of_their_mean_size": 2.6}}}]}